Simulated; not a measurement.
{"material": "P4₂/mnm MgF₂(101) on P6₃/mmc MoS₂(0001)", "family": "junctions of semiconductors and insulators", "design": {"substrate": "MoS2", "film": "MgF2", "fit": 1}, "method": "One abrupt interface between two stoichiometric slabs in vacuum, at 0 K, with the film strained to the substrate. Indices are on the axes of each space group's standard setting. Each crystal was relaxed beforehand in r²SCAN+rVV10 in VASP. The learned potential PET-MAD ranked its faces and endings, and with D3 chose the arrangement, and but for magnetic metals and some other magnets set the film's thinning and inner displacements and each slab's far face, which DFT holds as they are. r²SCAN+rVV10 in our DFT code (PAW, 480 eV, dipole correction) relaxed up to 6 Å on each side of the interface, and the same atoms of each slab alone, for up to three pairs of endings. The values are those of the pair with the highest work of separation less the cost of its two cuts, which is the potential's less what the bare slabs gain in DFT. Band edges are those of the unstrained bulk crystals in HSE06, plus any spin–orbit shift from r²SCAN in VASP, lined up by the atoms' potentials in each slab's middle, and followed to the interface along any field there.", "check_against_measurements": {"summary": "The valence offsets were compared with published measurements on 103 pairs, whatever face was measured, and the conduction offsets on 40, many of them derived from measured gaps. They were 0.91 and 0.93 eV off (root mean square). Half of the valence offsets were within 0.38 eV, but 19 missed by over 1 eV, and the worst by 3.9 eV. Sorted afterwards, those with a face that is said to be made neutral by a partly filled plane, or with a warning of a field, did no better than predicting no change, and those with a gap of over 6 eV were about 1.2 eV off. The work and the dipole are unchecked. About a fifth of the library was added after this comparison: most of its magnets, ordered alloys and semimetals, every crystal of over 24 atoms, and those with Pr, Nd or a noble gas.", "properties": {"valence offset": {"bar": "missed, with a mean error in a change of 0.92 eV, against a bar of 0.35 and 1.76 for predicting no change", "least_change_taken_as_resolved": "0.95 eV"}, "conduction offset": {"bar": "missed, with a mean error in a change of 0.70 eV, against a bar of 0.35 and 1.42 for predicting no change", "least_change_taken_as_resolved": "0.95 eV"}}}, "warnings": ["Nothing tests how far the two crystals would react in time, or whether this interface could be grown. Other faces, endings or oxygen contents can give very different values."], "substrate": {"formula": "MoS2", "space_group": "P6_3/mmc", "lattice_lengths_A": [3.175, 3.175, 12.402], "face": "(0001)", "cells_in_the_ending": 1, "outer_planes_before_relaxing": "S, Mo at 1.6 Å", "on_the_relaxed_bare_face": "each element's outermost atom lies at a depth of 0.0 Å for S and 1.6 Å for Mo", "hse06_gap_eV": 1.45, "r2scan_rvv10_gap_without_spin_orbit_coupling_eV": 1.01, "spin_orbit_coupling_included": true, "bare_ionisation_energy_eV": 5.73, "bare_electron_affinity_eV": 4.29}, "film": {"formula": "MgF2", "space_group": "P4_2/mnm", "lattice_lengths_A": [4.586, 4.586, 3.027], "face": "(101)", "cells_in_the_ending": 1, "outer_planes_before_relaxing": "F₂, Mg₂ at 0.8 Å, F₂ at 1.5 Å, F₂ at 2.5 Å", "on_the_relaxed_bare_face": "each element's outermost atom lies at a depth of 0.0 Å for F and 0.7 Å for Mg", "note": "The lattice lengths are the unstrained crystal's, and the bare levels the strained film's.", "hse06_gap_eV": 9.63, "r2scan_rvv10_gap_without_spin_orbit_coupling_eV": 8.14, "spin_orbit_coupling_included": false, "bare_ionisation_energy_eV": 10.51, "bare_electron_affinity_eV": 0.88}, "fit": "2 cells of MgF₂(101) on 6 of MoS₂(0001), with [10-1] along [1-100], in 52.4 Å² and 168 atoms; the film is strained by +3.8% and +0.1% in the plane and −1.4% along its normal", "values": {"valence_offset_eV": -4.59, "conduction_offset_eV": 3.59, "work_of_separation_J_per_m2": 0.28, "shortest_distance_across_A": 3.0, "interface_dipole_eV": 0.19, "alignment": "straddling (type I), with the lower conduction edge in MoS₂ and the higher valence edge in MoS₂"}, "standard_errors": {}, "definitions": {"valence_offset_eV": "The film's valence edge less the substrate's.", "conduction_offset_eV": "The film's conduction edge less the substrate's.", "work_of_separation_J_per_m2": "The energy to part the interface into two relaxed slabs, with the film still strained.", "shortest_distance_across_A": "The shortest distance between an atom of the substrate and one of the film.", "interface_dipole_eV": "How far joining raises the film's levels against the substrate's, from where a common vacuum level puts them."}, "search": ["the learned potential PET-MAD, with D3's dispersion, relaxed 32 placings, and has a work of separation of 0.29 J/m² for this one", "MoS₂ ends, before relaxing and in one cell of its face, in S, Mo at 1.6 Å", "MgF₂ ends, before relaxing and in one cell of its face, in F₂, Mg₂ at 0.8 Å, F₂ at 1.5 Å, F₂ at 2.5 Å"], "other_endings": [], "bonding": "shortest distance across 3.00 Å (F–S, the film's atom first); contacts within 1.17 times their covalent radii and 0.7 Å of both atoms' shortest: none", "structure": {"cell_A": [[0.0, 5.499, 0.0], [-9.524, 0.0, 0.0], [0.0, 0.0, 57.6]], "symbols": "S Mo S S Mo S S Mo S S Mo S S Mo S S Mo S S Mo S S Mo S S Mo S S Mo S S Mo S S Mo S S Mo S S Mo S S Mo S S Mo S S Mo S S Mo S S Mo S S Mo S S Mo S S Mo S S Mo S S Mo S F F Mg Mg F F F F Mg Mg F F F F Mg Mg F F F F Mg Mg F F F F Mg Mg F F F F Mg Mg F F F F Mg Mg F F F F Mg Mg F F F F Mg Mg F F F F Mg Mg F F F F Mg Mg F F F F Mg Mg F F F F Mg Mg F F F F Mg Mg F F F F Mg Mg F F F F Mg Mg F F", "substrate_atoms": 72, "positions_from_the_learned_potential_A": [[-4.76, 0.92, 7.29], [-6.35, 1.83, 8.84], [-4.76, 0.92, 10.4], [-6.35, 1.83, 13.45], [-4.76, 0.92, 15.0], [-6.35, 1.83, 16.56], [-4.76, 0.92, 19.65], [-6.35, 1.83, 21.2], [-4.76, 0.92, 22.76], [-6.34, 1.82, 25.78], [-4.76, 0.91, 27.34], [-6.35, 1.83, 28.89], [-6.35, 3.67, 7.29], [-7.94, 4.58, 8.84], [-6.35, 3.67, 10.4], [-7.94, 4.58, 13.45], [-6.35, 3.67, 15.0], [-7.94, 4.58, 16.56], [-6.35, 3.67, 19.65], [-7.94, 4.58, 21.2], [-6.35, 3.67, 22.76], [-7.93, 4.58, 25.76], [-6.35, 3.66, 27.32], [-7.93, 4.59, 28.87], [-1.59, 0.92, 7.29], [-3.18, 1.83, 8.84], [-1.59, 0.92, 10.4], [-3.17, 1.83, 13.45], [-1.59, 0.92, 15.0], [-3.17, 1.83, 16.56], [-1.59, 0.92, 19.65], [-3.17, 1.83, 21.2], [-1.59, 0.92, 22.76], [-3.17, 1.83, 25.78], [-1.58, 0.91, 27.32], [-3.16, 1.82, 28.88], [-3.18, 3.67, 7.29], [-4.76, 4.58, 8.84], [-3.18, 3.67, 10.4], [-4.76, 4.58, 13.45], [-3.17, 3.67, 15.0], [-4.76, 4.58, 16.56], [-3.17, 3.67, 19.65], [-4.76, 4.58, 21.2], [-3.17, 3.67, 22.76], [-4.75, 4.58, 25.78], [-3.17, 3.66, 27.34], [-4.77, 4.57, 28.88], [-7.94, 0.92, 7.29], [-0.0, 1.83, 8.84], [-7.94, 0.92, 10.4], [-0.0, 1.83, 13.45], [-7.94, 0.92, 15.0], [-0.0, 1.83, 16.56], [-7.94, 0.92, 19.65], [-0.0, 1.83, 21.2], [-7.94, 0.92, 22.76], [-9.52, 1.83, 25.76], [-7.93, 0.91, 27.32], [-9.52, 1.84, 28.87], [-0.0, 3.67, 7.29], [-1.59, 4.58, 8.84], [-0.0, 3.67, 10.4], [-1.59, 4.58, 13.45], [-0.0, 3.67, 15.0], [-1.59, 4.58, 16.56], [-0.0, 3.67, 19.65], [-1.59, 4.58, 21.2], [-0.0, 3.67, 22.76], [-1.59, 4.57, 25.77], [-9.51, 3.66, 27.32], [-1.57, 4.58, 28.89], [-6.55, 4.77, 50.31], [-6.13, 2.01, 50.31], [-5.29, 3.53, 49.56], [-7.39, 0.78, 49.56], [-8.46, 2.43, 48.93], [-8.98, 5.18, 48.93], [-6.61, 0.93, 47.78], [-6.08, 3.69, 47.78], [-5.13, 5.29, 47.11], [-7.55, 2.54, 47.11], [-8.45, 4.15, 46.36], [-8.98, 1.4, 46.36], [-6.59, 2.64, 45.35], [-6.09, 5.38, 45.35], [-5.15, 1.47, 44.6], [-7.53, 4.22, 44.6], [-8.48, 0.31, 43.85], [-8.97, 3.06, 43.85], [-6.59, 4.31, 42.86], [-6.09, 1.55, 42.86], [-5.15, 3.14, 42.11], [-7.53, 0.39, 42.11], [-8.48, 1.98, 41.36], [-8.97, 4.73, 41.36], [-6.59, 0.48, 40.37], [-6.09, 3.22, 40.37], [-5.15, 4.81, 39.62], [-7.53, 2.06, 39.62], [-8.48, 3.65, 38.87], [-8.97, 0.9, 38.87], [-6.59, 2.14, 37.88], [-6.09, 4.89, 37.88], [-5.15, 0.98, 37.13], [-7.53, 3.73, 37.13], [-8.44, 5.35, 36.39], [-9.01, 2.6, 36.39], [-6.63, 3.8, 35.35], [-6.05, 1.05, 35.35], [-5.17, 2.67, 34.63], [-7.52, 5.42, 34.62], [-8.43, 1.55, 33.96], [-9.01, 4.3, 33.96], [-6.61, 0.02, 32.8], [-6.06, 2.77, 32.8], [-5.03, 4.44, 32.18], [-7.63, 1.67, 32.17], [-8.5, 3.2, 31.46], [-8.94, 0.45, 31.46], [-1.79, 4.77, 50.31], [-1.36, 2.01, 50.31], [-0.52, 3.53, 49.56], [-2.63, 0.78, 49.56], [-3.7, 2.43, 48.93], [-4.22, 5.18, 48.93], [-1.84, 0.93, 47.78], [-1.31, 3.69, 47.78], [-0.37, 5.29, 47.11], [-2.79, 2.54, 47.11], [-3.69, 4.15, 46.36], [-4.22, 1.4, 46.36], [-1.82, 2.64, 45.35], [-1.33, 5.38, 45.35], [-0.39, 1.47, 44.6], [-2.77, 4.22, 44.6], [-3.71, 0.31, 43.85], [-4.2, 3.06, 43.85], [-1.82, 4.31, 42.86], [-1.33, 1.55, 42.86], [-0.39, 3.14, 42.11], [-2.77, 0.39, 42.11], [-3.71, 1.98, 41.36], [-4.2, 4.73, 41.36], [-1.82, 0.48, 40.37], [-1.33, 3.22, 40.37], [-0.39, 4.81, 39.62], [-2.77, 2.06, 39.62], [-3.71, 3.65, 38.87], [-4.2, 0.9, 38.87], [-1.82, 2.14, 37.88], [-1.33, 4.89, 37.88], [-0.39, 0.98, 37.13], [-2.77, 3.73, 37.13], [-3.67, 5.35, 36.4], [-4.25, 2.6, 36.4], [-1.86, 3.79, 35.35], [-1.29, 1.05, 35.36], [-0.4, 2.67, 34.63], [-2.75, 5.42, 34.63], [-3.67, 1.55, 33.97], [-4.25, 4.31, 33.97], [-1.85, 0.02, 32.8], [-1.3, 2.77, 32.8], [-0.28, 4.42, 32.17], [-2.88, 1.69, 32.18], [-3.71, 3.24, 31.48], [-4.21, 0.49, 31.49]], "relaxed_positions_A": [[-4.76, 0.92, 7.29], [-6.35, 1.83, 8.84], [-4.76, 0.92, 10.4], [-6.35, 1.83, 13.45], [-4.76, 0.92, 15.0], [-6.35, 1.83, 16.56], [-4.76, 0.92, 19.65], [-6.35, 1.83, 21.2], [-4.76, 0.92, 22.76], [-6.34, 1.82, 25.78], [-4.76, 0.91, 27.34], [-6.35, 1.83, 28.89], [-6.35, 3.67, 7.29], [-7.94, 4.58, 8.84], [-6.35, 3.67, 10.4], [-7.94, 4.58, 13.45], [-6.35, 3.67, 15.0], [-7.94, 4.58, 16.56], [-6.35, 3.67, 19.65], [-7.94, 4.58, 21.2], [-6.35, 3.67, 22.76], [-7.93, 4.58, 25.76], [-6.35, 3.66, 27.32], [-7.93, 4.59, 28.87], [-1.59, 0.92, 7.29], [-3.18, 1.83, 8.84], [-1.59, 0.92, 10.4], [-3.17, 1.83, 13.45], [-1.59, 0.92, 15.0], [-3.17, 1.83, 16.56], [-1.59, 0.92, 19.65], [-3.17, 1.83, 21.2], [-1.59, 0.92, 22.76], [-3.17, 1.83, 25.78], [-1.58, 0.91, 27.32], [-3.16, 1.82, 28.88], [-3.18, 3.67, 7.29], [-4.76, 4.58, 8.84], [-3.18, 3.67, 10.4], [-4.76, 4.58, 13.45], [-3.17, 3.67, 15.0], [-4.76, 4.58, 16.56], [-3.17, 3.67, 19.65], [-4.76, 4.58, 21.2], [-3.17, 3.67, 22.76], [-4.75, 4.58, 25.78], [-3.17, 3.66, 27.34], [-4.77, 4.57, 28.88], [-7.94, 0.92, 7.29], [-0.0, 1.83, 8.84], [-7.94, 0.92, 10.4], [0.0, 1.83, 13.45], [-7.94, 0.92, 15.0], [0.0, 1.83, 16.56], [-7.94, 0.92, 19.65], [0.0, 1.83, 21.2], [-7.94, 0.92, 22.76], [-9.52, 1.83, 25.76], [-7.93, 0.91, 27.32], [-9.52, 1.84, 28.87], [-0.0, 3.67, 7.29], [-1.59, 4.58, 8.84], [-0.0, 3.67, 10.4], [-1.59, 4.58, 13.45], [0.0, 3.67, 15.0], [-1.59, 4.58, 16.56], [0.0, 3.67, 19.65], [-1.59, 4.58, 21.2], [0.0, 3.67, 22.76], [-1.59, 4.57, 25.77], [-9.51, 3.66, 27.32], [-1.57, 4.58, 28.89], [-6.55, 4.77, 50.31], [-6.13, 2.01, 50.31], [-5.29, 3.53, 49.56], [-7.39, 0.78, 49.56], [-8.46, 2.43, 48.93], [-8.98, 5.18, 48.93], [-6.61, 0.93, 47.78], [-6.08, 3.69, 47.78], [-5.13, 5.29, 47.11], [-7.55, 2.54, 47.11], [-8.45, 4.15, 46.36], [-8.98, 1.4, 46.36], [-6.59, 2.64, 45.35], [-6.09, 5.38, 45.35], [-5.15, 1.47, 44.6], [-7.53, 4.22, 44.6], [-8.48, 0.31, 43.85], [-8.97, 3.06, 43.85], [-6.59, 4.31, 42.86], [-6.09, 1.55, 42.86], [-5.15, 3.14, 42.11], [-7.53, 0.39, 42.11], [-8.48, 1.98, 41.36], [-8.97, 4.73, 41.36], [-6.59, 0.48, 40.37], [-6.09, 3.22, 40.37], [-5.15, 4.81, 39.62], [-7.53, 2.06, 39.62], [-8.48, 3.65, 38.87], [-8.97, 0.9, 38.87], [-6.59, 2.14, 37.88], [-6.09, 4.89, 37.88], [-5.15, 0.98, 37.13], [-7.53, 3.73, 37.13], [-8.44, 5.35, 36.39], [-9.01, 2.6, 36.39], [-6.63, 3.8, 35.35], [-6.05, 1.05, 35.35], [-5.17, 2.67, 34.63], [-7.52, 5.42, 34.62], [-8.43, 1.55, 33.96], [-9.01, 4.3, 33.96], [-6.61, 0.02, 32.8], [-6.06, 2.77, 32.8], [-5.03, 4.44, 32.18], [-7.63, 1.67, 32.17], [-8.5, 3.2, 31.46], [-8.94, 0.45, 31.46], [-1.79, 4.77, 50.31], [-1.36, 2.01, 50.31], [-0.52, 3.53, 49.56], [-2.63, 0.78, 49.56], [-3.7, 2.43, 48.93], [-4.22, 5.18, 48.93], [-1.84, 0.93, 47.78], [-1.31, 3.69, 47.78], [-0.37, 5.29, 47.11], [-2.79, 2.54, 47.11], [-3.69, 4.15, 46.36], [-4.22, 1.4, 46.36], [-1.82, 2.64, 45.35], [-1.33, 5.38, 45.35], [-0.39, 1.47, 44.6], [-2.77, 4.22, 44.6], [-3.71, 0.31, 43.85], [-4.2, 3.06, 43.85], [-1.82, 4.31, 42.86], [-1.33, 1.55, 42.86], [-0.39, 3.14, 42.11], [-2.77, 0.39, 42.11], [-3.71, 1.98, 41.36], [-4.2, 4.73, 41.36], [-1.82, 0.48, 40.37], [-1.33, 3.22, 40.37], [-0.39, 4.81, 39.62], [-2.77, 2.06, 39.62], [-3.71, 3.65, 38.87], [-4.2, 0.9, 38.87], [-1.82, 2.14, 37.88], [-1.33, 4.89, 37.88], [-0.39, 0.98, 37.13], [-2.77, 3.73, 37.13], [-3.67, 5.35, 36.4], [-4.25, 2.6, 36.4], [-1.86, 3.79, 35.35], [-1.29, 1.05, 35.36], [-0.4, 2.67, 34.63], [-2.75, 5.42, 34.63], [-3.67, 1.55, 33.97], [-4.25, 4.31, 33.97], [-1.85, 0.02, 32.8], [-1.3, 2.77, 32.8], [-0.28, 4.42, 32.17], [-2.88, 1.69, 32.18], [-3.71, 3.24, 31.48], [-4.21, 0.49, 31.49]], "largest_force_eV_per_A": 0.071}, "run_times": ["structure search with the learned potential PET-MAD and D3 (168 atoms): 279 s on 16 vCPUs (AMD EPYC).", "r²SCAN+rVV10 potentials and edges of a bulk crystal in our DFT code, 2 runs (6 atoms): 3 to 5 s each on 16 vCPUs (AMD EPYC, Intel Xeon).", "HSE06 band edges of a bulk crystal in our DFT code, 2 runs (6 atoms): 5 to 6 s each on 16 vCPUs (AMD EPYC, Intel Xeon).", "r²SCAN+rVV10 relaxation of a slab in our DFT code, 3 runs (72 to 168 atoms): 32 to 140 s each on 16 vCPUs (AMD EPYC, Intel Xeon).", "r²SCAN+rVV10 single point of a slab in our DFT code, 3 runs (72 to 168 atoms): 30 to 205 s each on 16 vCPUs (AMD EPYC, Intel Xeon)."]}